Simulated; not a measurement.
{"material": "Pm-3m CsCl(110) on Fm-3m NaF(100)", "family": "junctions of semiconductors and insulators", "design": {"substrate": "NaF", "film": "CsCl", "fit": 1}, "method": "One abrupt interface between two stoichiometric slabs in vacuum, at 0 K, with the film strained to the substrate. Indices are on the axes of each space group's standard setting. Each crystal was relaxed beforehand in r²SCAN+rVV10 in VASP. The learned potential PET-MAD ranked its faces and endings, and with D3 chose the arrangement, and but for magnetic metals and some other magnets set the film's thinning and inner displacements and each slab's far face, which DFT holds as they are. r²SCAN+rVV10 in our DFT code (PAW, 480 eV, dipole correction) relaxed up to 6 Å on each side of the interface, and the same atoms of each slab alone, for up to three pairs of endings. The values are those of the pair with the highest work of separation less the cost of its two cuts, which is the potential's less what the bare slabs gain in DFT. Band edges are those of the unstrained bulk crystals in HSE06, plus any spin–orbit shift from r²SCAN in VASP, lined up by the atoms' potentials in each slab's middle, and followed to the interface along any field there.", "check_against_measurements": {"summary": "The valence offsets were compared with published measurements on 103 pairs, whatever face was measured, and the conduction offsets on 40, many of them derived from measured gaps. They were 0.91 and 0.93 eV off (root mean square). Half of the valence offsets were within 0.38 eV, but 19 missed by over 1 eV, and the worst by 3.9 eV. Sorted afterwards, those with a face that is said to be made neutral by a partly filled plane, or with a warning of a field, did no better than predicting no change, and those with a gap of over 6 eV were about 1.2 eV off. The work and the dipole are unchecked. About a fifth of the library was added after this comparison: most of its magnets, ordered alloys and semimetals, every crystal of over 24 atoms, and those with Pr, Nd or a noble gas.", "properties": {"valence offset": {"bar": "missed, with a mean error in a change of 0.92 eV, against a bar of 0.35 and 1.76 for predicting no change", "least_change_taken_as_resolved": "0.95 eV"}, "conduction offset": {"bar": "missed, with a mean error in a change of 0.70 eV, against a bar of 0.35 and 1.42 for predicting no change", "least_change_taken_as_resolved": "0.95 eV"}}}, "known_limit": "Our DFT code often warns that a k-mesh, which is shifted off Γ, lacks the crystal's symmetry. For 107 bulk crystals with that warning, the HSE06 gaps were within 0.1 eV of VASP's. Its effect on the slabs is untested.", "warnings": ["Nothing tests how far the two crystals would react in time, or whether this interface could be grown. Other faces, endings or oxygen contents can give very different values."], "substrate": {"formula": "NaF", "space_group": "Fm-3m", "lattice_lengths_A": [4.546, 4.546, 4.546], "face": "(100)", "cells_in_the_ending": 1, "outer_planes_before_relaxing": "NaF, NaF at 2.3 Å", "on_the_relaxed_bare_face": "each element's outermost atom lies at a depth of 0.0 Å for F and 0.0 Å for Na", "hse06_gap_eV": 8.84, "r2scan_rvv10_gap_without_spin_orbit_coupling_eV": 7.39, "spin_orbit_coupling_included": false, "bare_ionisation_energy_eV": 8.34, "bare_electron_affinity_eV": -0.49}, "film": {"formula": "CsCl", "space_group": "Pm-3m", "lattice_lengths_A": [4.092, 4.092, 4.092], "face": "(110)", "cells_in_the_ending": 1, "outer_planes_before_relaxing": "CsCl, CsCl at 2.9 Å", "on_the_relaxed_bare_face": "each element's outermost atom lies at a depth of 0.0 Å for Cs and 0.0 Å for Cl", "note": "The lattice lengths are the unstrained crystal's, and the bare levels the strained film's.", "hse06_gap_eV": 6.59, "r2scan_rvv10_gap_without_spin_orbit_coupling_eV": 5.82, "spin_orbit_coupling_included": true, "bare_ionisation_energy_eV": 6.48, "bare_electron_affinity_eV": -0.1}, "fit": "4 cells of CsCl(110) on 9 of NaF(100), with [1-1-2] along [011], in 93.0 Å² and 200 atoms; the film is strained by +2.0% and −3.8% in the plane and +0.5% along its normal", "values": {"valence_offset_eV": 2.11, "conduction_offset_eV": -0.13, "work_of_separation_J_per_m2": 0.28, "shortest_distance_across_A": 2.81, "interface_dipole_eV": 0.25, "alignment": "between types I and II, as the two conduction edges are nearly level"}, "standard_errors": {}, "definitions": {"valence_offset_eV": "The film's valence edge less the substrate's.", "conduction_offset_eV": "The film's conduction edge less the substrate's.", "work_of_separation_J_per_m2": "The energy to part the interface into two relaxed slabs, with the film still strained.", "shortest_distance_across_A": "The shortest distance between an atom of the substrate and one of the film.", "interface_dipole_eV": "How far joining raises the film's levels against the substrate's, from where a common vacuum level puts them."}, "search": ["the learned potential PET-MAD, with D3's dispersion, relaxed 32 placings, and has a work of separation of 0.40 J/m² for this one", "NaF ends, before relaxing and in one cell of its face, in NaF, NaF at 2.3 Å", "CsCl ends, before relaxing and in one cell of its face, in CsCl, CsCl at 2.9 Å"], "other_endings": [], "bonding": "shortest distance across 2.81 Å (Cl–Na, the film's atom first); contacts within 1.17 times their covalent radii and 0.7 Å of both atoms' shortest: Cl–Na 3.2 per nm² at 2.81–2.90 Å, Cs–Na 6.5 per nm² at 3.17–3.59 Å, Cs–F 7.5 per nm² at 3.23–3.49 Å", "structure": {"cell_A": [[-9.643, 0.0, 0.0], [-3.214, -9.643, 0.0], [0.0, 0.0, 50.4]], "symbols": "Na F Na F Na F Na F Na F Na F Na F Na F Na F Na F Na F Na F Na F Na F Na F Na F Na F Na F Na F Na F Na F Na F Na F Na F Na F Na F Na F Na F Na F Na F Na F Na F Na F Na F Na F Na F Na F Na F Na F Na F Na F Na F Na F Na F Na F Na F Na F Na F Na F Na F Na F Na F Na F Na F Na F Na F Na F Na F Na F Na F Na F Na F Na F Na F Na F Na F Na F Na F Na F Na F Na F Na F Cs Cl Cs Cl Cs Cl Cs Cl Cs Cl Cs Cl Cs Cl Cs Cl Cs Cl Cs Cl Cs Cl Cs Cl Cs Cl Cs Cl Cs Cl Cs Cl Cs Cl Cs Cl Cs Cl Cs Cl Cs Cl Cs Cl Cs Cl Cs Cl Cs Cl Cs Cl Cs Cl Cs Cl", "substrate_atoms": 144, "positions_from_the_learned_potential_A": [[-8.04, -4.82, 7.02], [-9.64, -6.43, 6.99], [-6.42, -3.21, 9.3], [-8.03, -4.82, 9.3], [-8.04, -4.82, 11.59], [-9.64, -3.21, 11.59], [-9.64, -6.43, 13.86], [-8.04, -4.82, 13.86], [-8.04, -4.82, 16.14], [-6.43, -6.43, 16.14], [-9.64, -6.43, 18.42], [-8.04, -4.81, 18.44], [-8.02, -4.81, 20.7], [-9.63, -6.42, 20.75], [-9.67, -6.33, 23.02], [-7.95, -4.85, 22.99], [-8.04, -1.61, 7.02], [-9.64, -3.22, 6.99], [-9.64, -9.64, 9.3], [-8.03, -1.6, 9.3], [-8.04, -1.61, 11.59], [-9.64, -0.0, 11.59], [-9.64, -3.21, 13.86], [-8.04, -1.61, 13.86], [-8.04, -1.61, 16.14], [-6.43, -3.21, 16.14], [-9.65, -3.21, 18.42], [-8.03, -1.61, 18.44], [-8.04, -1.62, 20.72], [-9.65, -3.21, 20.76], [-9.61, -3.31, 23.05], [-8.11, -1.55, 23.06], [-4.82, -4.82, 7.02], [-6.43, -6.43, 6.99], [-3.21, -3.21, 9.3], [-4.81, -4.82, 9.3], [-4.82, -4.82, 11.59], [-6.43, -3.21, 11.59], [-6.43, -6.43, 13.86], [-4.82, -4.82, 13.86], [-4.82, -4.82, 16.14], [-3.21, -6.43, 16.14], [-6.43, -6.43, 18.39], [-4.82, -4.82, 18.44], [-4.82, -4.82, 20.72], [-6.42, -6.43, 20.65], [-6.39, -6.46, 22.81], [-4.82, -4.81, 23.21], [-4.82, -1.61, 7.02], [-6.43, -3.22, 6.99], [-6.42, -9.64, 9.3], [-4.81, -1.6, 9.3], [-4.82, -1.61, 11.59], [-6.43, -0.0, 11.59], [-6.43, -3.21, 13.86], [-4.82, -1.61, 13.86], [-4.82, -1.61, 16.14], [-3.21, -3.21, 16.14], [-6.43, -3.21, 18.43], [-4.82, -1.6, 18.43], [-4.82, -1.6, 20.68], [-6.42, -3.21, 20.78], [-6.44, -3.15, 23.17], [-4.78, -1.62, 22.96], [-8.04, -8.04, 7.02], [-6.43, -0.0, 6.99], [-6.42, -6.43, 9.3], [-8.03, -8.03, 9.3], [-8.04, -8.04, 11.59], [-9.64, -6.43, 11.59], [-6.43, -0.0, 13.86], [-8.04, -8.04, 13.86], [-8.04, -8.04, 16.14], [-3.21, -0.0, 16.14], [-9.65, -9.64, 18.41], [-8.04, -8.04, 18.44], [-8.04, -8.04, 20.73], [-9.65, -9.64, 20.7], [-6.39, -0.08, 22.9], [-8.08, -7.98, 23.15], [-11.25, -4.82, 7.02], [-3.21, -6.43, 6.99], [-9.64, -3.21, 9.3], [-11.24, -4.82, 9.3], [-1.61, -4.82, 11.59], [-3.21, -3.21, 11.59], [-3.21, -6.43, 13.86], [-1.61, -4.82, 13.86], [-1.61, -4.82, 16.14], [-9.64, -6.43, 16.14], [-3.22, -6.43, 18.43], [-11.25, -4.82, 18.43], [-1.61, -4.83, 20.7], [-3.22, -6.43, 20.78], [-3.19, -6.48, 23.18], [-1.68, -4.79, 22.97], [-1.61, -1.61, 7.02], [-3.21, -3.22, 6.99], [-12.85, -9.64, 9.3], [-1.6, -1.6, 9.3], [-1.61, -1.61, 11.59], [-3.21, -0.0, 11.59], [-3.21, -3.21, 13.86], [-1.61, -1.61, 13.86], [-1.61, -1.61, 16.14], [-9.64, -3.21, 16.14], [-3.21, -3.21, 18.39], [-1.6, -1.6, 18.44], [-1.6, -1.6, 20.73], [-3.21, -3.21, 20.65], [-3.22, -3.19, 22.8], [-1.55, -1.64, 23.16], [-4.82, -8.04, 7.02], [-3.21, -0.0, 6.99], [-3.21, -6.43, 9.3], [-4.81, -8.03, 9.3], [-4.82, -8.04, 11.59], [-6.43, -6.43, 11.59], [-3.21, -0.0, 13.86], [-4.82, -8.04, 13.86], [-4.82, -8.04, 16.14], [-0.0, -0.0, 16.14], [-3.21, -0.0, 18.43], [-4.82, -8.04, 18.42], [-4.82, -8.04, 20.68], [-3.21, -0.0, 20.79], [-6.43, -9.63, 23.2], [-4.84, -8.03, 22.95], [-11.25, -8.04, 7.02], [-9.64, -0.0, 6.99], [-9.64, -6.43, 9.3], [-11.24, -8.03, 9.3], [-11.25, -8.04, 11.59], [-3.21, -6.43, 11.59], [0.0, 0.0, 13.86], [-11.25, -8.04, 13.86], [-11.25, -8.04, 16.14], [-9.64, -9.64, 16.14], [-12.85, -9.64, 18.4], [-11.25, -8.02, 18.44], [-11.24, -8.01, 20.72], [-12.85, -9.64, 20.68], [-3.24, -9.57, 22.88], [-11.16, -8.08, 23.08], [-3.26, -3.55, 43.41], [-9.69, -4.76, 43.39], [-11.29, -5.95, 40.51], [-1.66, -2.35, 40.53], [-9.69, -8.37, 37.59], [-9.69, -4.76, 37.59], [-11.3, -5.96, 34.68], [-8.08, -7.17, 34.68], [-9.69, -8.37, 31.77], [-9.69, -4.76, 31.77], [-11.29, -5.95, 28.82], [-8.08, -7.16, 28.85], [-9.68, -8.36, 25.92], [-9.68, -4.75, 25.94], [-9.69, -1.14, 43.41], [-6.48, -2.35, 43.39], [-8.07, -3.54, 40.51], [-11.3, -9.58, 40.53], [-6.48, -5.96, 37.59], [-6.48, -2.35, 37.59], [-8.08, -3.55, 34.68], [-4.87, -4.76, 34.68], [-6.48, -5.96, 31.77], [-6.48, -2.35, 31.77], [-8.07, -3.54, 28.82], [-4.86, -4.76, 28.85], [-6.48, -5.95, 25.92], [-6.48, -2.38, 25.99], [-9.69, -8.37, 43.41], [-6.48, -9.58, 43.39], [-4.86, -1.13, 40.51], [-8.08, -7.17, 40.53], [-3.26, -3.55, 37.59], [-6.48, -9.58, 37.59], [-4.87, -1.14, 34.68], [-1.66, -2.35, 34.68], [-3.26, -3.55, 31.77], [-6.48, -9.58, 31.77], [-4.86, -1.14, 28.83], [-1.64, -2.35, 28.85], [-3.27, -3.57, 25.92], [-6.47, -9.59, 26.03], [-6.47, -5.96, 43.41], [-3.26, -7.17, 43.39], [-4.86, -8.37, 40.51], [-4.87, -4.76, 40.53], [-9.69, -1.14, 37.59], [-3.26, -7.17, 37.59], [-4.87, -8.37, 34.68], [-11.3, -9.58, 34.68], [-9.69, -1.14, 31.77], [-3.26, -7.17, 31.77], [-4.85, -8.37, 28.82], [-11.29, -9.58, 28.86], [-9.69, -1.16, 25.92], [-3.25, -7.13, 26.0]], "relaxed_positions_A": [[-8.04, -4.82, 7.02], [-9.64, -6.43, 6.99], [-6.42, -3.21, 9.3], [-8.03, -4.82, 9.3], [-8.04, -4.82, 11.59], [-9.64, -3.21, 11.59], [-9.64, -6.43, 13.86], [-8.04, -4.82, 13.86], [-8.04, -4.82, 16.14], [-6.43, -6.43, 16.14], [-9.64, -6.43, 18.43], [-8.04, -4.81, 18.43], [-8.03, -4.8, 20.71], [-9.63, -6.42, 20.74], [-9.67, -6.33, 23.04], [-7.95, -4.86, 22.98], [-8.04, -1.61, 7.02], [-9.64, -3.22, 6.99], [-9.64, -9.64, 9.3], [-8.03, -1.6, 9.3], [-8.04, -1.61, 11.59], [-9.64, 0.0, 11.59], [-9.64, -3.21, 13.86], [-8.04, -1.61, 13.86], [-8.04, -1.61, 16.14], [-6.43, -3.21, 16.14], [-9.65, -3.21, 18.43], [-8.03, -1.61, 18.44], [-8.04, -1.63, 20.73], [-9.65, -3.22, 20.75], [-9.61, -3.31, 23.08], [-8.12, -1.56, 23.04], [-4.82, -4.82, 7.02], [-6.43, -6.43, 6.99], [-3.21, -3.21, 9.3], [-4.81, -4.82, 9.3], [-4.82, -4.82, 11.59], [-6.43, -3.21, 11.59], [-6.43, -6.43, 13.86], [-4.82, -4.82, 13.86], [-4.82, -4.82, 16.14], [-3.21, -6.43, 16.14], [-6.43, -6.43, 18.4], [-4.82, -4.82, 18.44], [-4.82, -4.82, 20.75], [-6.43, -6.43, 20.65], [-6.41, -6.46, 22.82], [-4.82, -4.81, 23.2], [-4.82, -1.61, 7.02], [-6.43, -3.22, 6.99], [-6.42, -9.64, 9.3], [-4.81, -1.6, 9.3], [-4.82, -1.61, 11.59], [-6.43, 0.0, 11.59], [-6.43, -3.21, 13.86], [-4.82, -1.61, 13.86], [-4.82, -1.61, 16.14], [-3.21, -3.21, 16.14], [-6.42, -3.21, 18.44], [-4.82, -1.6, 18.42], [-4.82, -1.6, 20.68], [-6.42, -3.21, 20.76], [-6.45, -3.15, 23.18], [-4.78, -1.62, 22.93], [-8.04, -8.04, 7.02], [-6.43, -0.0, 6.99], [-6.42, -6.43, 9.3], [-8.03, -8.03, 9.3], [-8.04, -8.04, 11.59], [-9.64, -6.43, 11.59], [-6.43, 0.0, 13.86], [-8.04, -8.04, 13.86], [-8.04, -8.04, 16.14], [-3.21, 0.0, 16.14], [-9.65, -9.64, 18.42], [-8.04, -8.04, 18.44], [-8.04, -8.04, 20.74], [-9.65, -9.64, 20.7], [-6.4, -0.07, 22.91], [-8.09, -7.99, 23.13], [-11.25, -4.82, 7.02], [-3.21, -6.43, 6.99], [-9.64, -3.21, 9.3], [-11.24, -4.82, 9.3], [-1.61, -4.82, 11.59], [-3.21, -3.21, 11.59], [-3.21, -6.43, 13.86], [-1.61, -4.82, 13.86], [-1.61, -4.82, 16.14], [-9.64, -6.43, 16.14], [-3.22, -6.43, 18.44], [-11.25, -4.83, 18.43], [-1.61, -4.84, 20.7], [-3.22, -6.43, 20.76], [-3.2, -6.48, 23.2], [-1.69, -4.79, 22.96], [-1.61, -1.61, 7.02], [-3.21, -3.22, 6.99], [-12.85, -9.64, 9.3], [-1.6, -1.6, 9.3], [-1.61, -1.61, 11.59], [-3.21, 0.0, 11.59], [-3.21, -3.21, 13.86], [-1.61, -1.61, 13.86], [-1.61, -1.61, 16.14], [-9.64, -3.21, 16.14], [-3.21, -3.21, 18.4], [-1.61, -1.6, 18.44], [-1.6, -1.6, 20.74], [-3.21, -3.21, 20.65], [-3.22, -3.19, 22.82], [-1.56, -1.64, 23.15], [-4.82, -8.04, 7.02], [-3.21, -0.0, 6.99], [-3.21, -6.43, 9.3], [-4.81, -8.03, 9.3], [-4.82, -8.04, 11.59], [-6.43, -6.43, 11.59], [-3.21, 0.0, 13.86], [-4.82, -8.04, 13.86], [-4.82, -8.04, 16.14], [0.0, 0.0, 16.14], [-3.21, 0.0, 18.44], [-4.82, -8.04, 18.42], [-4.82, -8.04, 20.68], [-3.21, 0.0, 20.76], [-6.43, -9.64, 23.22], [-4.85, -8.03, 22.93], [-11.25, -8.04, 7.02], [-9.64, -0.0, 6.99], [-9.64, -6.43, 9.3], [-11.24, -8.03, 9.3], [-11.25, -8.04, 11.59], [-3.21, -6.43, 11.59], [0.0, 0.0, 13.86], [-11.25, -8.04, 13.86], [-11.25, -8.04, 16.14], [-9.64, -9.64, 16.14], [-12.85, -9.64, 18.42], [-11.25, -8.03, 18.44], [-11.24, -8.02, 20.73], [-12.85, -9.64, 20.69], [-3.24, -9.57, 22.89], [-11.17, -8.08, 23.07], [-3.25, -3.55, 43.39], [-9.68, -4.76, 43.37], [-11.28, -5.96, 40.49], [-1.64, -2.35, 40.51], [-9.68, -8.37, 37.56], [-9.68, -4.76, 37.56], [-11.29, -5.96, 34.65], [-8.07, -7.17, 34.65], [-9.68, -8.37, 31.74], [-9.68, -4.76, 31.74], [-11.28, -5.96, 28.84], [-8.08, -7.16, 28.84], [-9.68, -8.36, 25.96], [-9.68, -4.75, 25.92], [-9.68, -1.14, 43.39], [-6.47, -2.35, 43.37], [-8.06, -3.54, 40.49], [-11.29, -9.58, 40.51], [-6.47, -5.96, 37.56], [-6.47, -2.35, 37.56], [-8.07, -3.55, 34.65], [-4.86, -4.76, 34.65], [-6.47, -5.96, 31.74], [-6.47, -2.35, 31.74], [-8.07, -3.55, 28.84], [-4.86, -4.76, 28.84], [-6.47, -5.94, 25.96], [-6.46, -2.38, 25.98], [-9.68, -8.37, 43.39], [-6.47, -9.58, 43.37], [-4.85, -1.13, 40.49], [-8.07, -7.17, 40.51], [-3.25, -3.55, 37.56], [-6.47, -9.58, 37.56], [-4.86, -1.14, 34.65], [-1.64, -2.35, 34.65], [-3.25, -3.55, 31.74], [-6.47, -9.58, 31.74], [-4.86, -1.15, 28.84], [-1.64, -2.36, 28.84], [-3.25, -3.57, 25.96], [-6.46, -9.58, 26.02], [-6.46, -5.96, 43.39], [-3.25, -7.17, 43.37], [-4.85, -8.37, 40.49], [-4.86, -4.76, 40.51], [-9.68, -1.14, 37.56], [-3.25, -7.17, 37.56], [-4.86, -8.37, 34.65], [-11.29, -9.58, 34.65], [-9.68, -1.14, 31.74], [-3.25, -7.17, 31.74], [-4.86, -8.37, 28.84], [-11.29, -9.58, 28.84], [-9.68, -1.16, 25.96], [-3.25, -7.13, 25.99]], "largest_force_eV_per_A": 0.052}, "run_times": ["structure search with the learned potential PET-MAD and D3 (200 atoms): 141 s on 16 vCPUs (AMD EPYC).", "r²SCAN+rVV10 potentials and edges of a bulk crystal in our DFT code, 2 runs (2 atoms): 4 to 5 s each on 16 vCPUs (AMD EPYC).", "HSE06 band edges of a bulk crystal in our DFT code, 2 runs (2 atoms): 5 to 6 s each on 16 vCPUs (AMD EPYC).", "r²SCAN+rVV10 relaxation of a slab in our DFT code, 3 runs (56 to 200 atoms): 41 to 479 s each on 16 vCPUs (AMD EPYC).", "r²SCAN+rVV10 single point of a slab in our DFT code, 3 runs (56 to 200 atoms): 24 to 105 s each on 16 vCPUs (AMD EPYC)."]}